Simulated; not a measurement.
{"series": "The size of Zr on a site of Hf in crystals with a gap, at the charge 0", "what_changes": "the host", "about": "These values are gathered from the members' own records, and the series may have further members that aren't given here. A pair of members is compared in the methods that have both. The methods disagree on it if two put it in opposite orders, each by more than any stated margin, and it's otherwise too close to tell if one is within that margin. Signs are counted likewise. A percentage is null where the mean size is within the margin. Agreement between methods doesn't show that they're right.", "quantities": [{"quantity": "the relaxation volume, in Å³", "methods_and_checks": ["Plane-wave PAW DFT, from supercells' stresses, with each method on its own lattice. Against measurements, and as a share of their mean size, HSE06 missed the volumes of 12 dopants in Si, Ge, GaAs and diamond by 20% on average, the pressure shifts of 16 levels in Si, Ge, GaAs and InP by 19%, and the traceless dipoles of 6 defects in Si and diamond by 26%, with every clear sign right. Most of those levels' shifts are largely the band's own. No other host was checked, and so no oxide or nitride."], "members": [{"member": "monoclinic HfO2", "HSE06": 0.3, "DD-r²SCAN": 0.6, "r²SCAN": 0.8}, {"member": "polar orthorhombic HfO2", "HSE06": 0.4, "DD-r²SCAN": 0.6, "r²SCAN": 0.8}], "agreement": {"margin": 0.7, "all methods": {"on_each_member's_sign": {"agree": 0, "disagree": 0, "too_close_to_tell": 2}, "on_each_pair's_order": {"agree": 0, "disagree": 0, "too_close_to_tell": 1}}, "DD-r²SCAN against HSE06": {"on_each_member's_sign": {"agree": 0, "disagree": 0, "too_close_to_tell": 2}, "on_each_pair's_order": {"agree": 0, "disagree": 0, "too_close_to_tell": 1}, "mean_difference": 0.25, "mean_absolute_difference_as_percent_of_the_mean_size": null, "mean_absolute_difference_in_changes_between_members_as_percent_of_their_mean_size": null}, "r²SCAN against HSE06": {"on_each_member's_sign": {"agree": 0, "disagree": 0, "too_close_to_tell": 2}, "on_each_pair's_order": {"agree": 0, "disagree": 0, "too_close_to_tell": 1}, "mean_difference": 0.45, "mean_absolute_difference_as_percent_of_the_mean_size": null, "mean_absolute_difference_in_changes_between_members_as_percent_of_their_mean_size": null}}}]}